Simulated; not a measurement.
{"formula": "CoNi2Pt6", "space_group": "Fmmm", "property": "magnetic ground state among collinear orders", "method": {"name": "r²SCAN", "program": "dft", "known_error": "On metals of V to Ni other than oxides and halides in our tests, it told rightly whether a magnet has a net moment or is an antiferromagnet in 82 of 96, made strong magnets' net moments 14% too large on average, and gave moments to 13 of 22 that have no magnetic order. Its competing phases and elements may have used any of our builds. Put on one zero, their energies agreed within 0.13 meV per atom in nine of ten, but about one magnetic run in fifty ended in another state."}, "notes": ["The moments are spins alone, and a site's is that within a sphere whose radius is about 0.4 of its atom's shortest bond.", "A label such as Pt1 counts that element's sites, in the structure's order.", "The values with spin–orbit coupling rest on a further run, with no atom moved and the spins started along c. All the others leave it out.", "Moments that are too large can reverse the polarisation's sign, as they do in iron.", "In our tests r²SCAN made most magnetic metals' net moments too large, a few by over half. A weak moment can be several times too large, and even a large one may not be real."], "caution": "Some of these results are doubtful; see the notes after them.", "values": {"magnetic_order": "ferromagnetic", "kind_of_order_is_decided_in_this_method": true, "net_moment_μB_per_formula_unit": 6.18, "magnetisation_T": 0.57, "site_moments_μB": {"Co": 2.28, "Ni": 1.06, "Pt1": 0.34, "Pt2": 0.35}, "spin_polarisation_at_fermi_level_percent": -52, "with_spin_orbit": {"sizes_of_spin_moments_μB": {"Co": 2.26, "Ni": 1.02, "Pt": 0.31}, "net_spin_moment_μB_per_formula_unit": 5.87}, "without_it_on_the_same_k_points": {"sizes_of_spin_moments_μB": {"Co": 2.29, "Ni": 1.07, "Pt": 0.34}, "net_spin_moment_μB_per_formula_unit": 6.19}, "list_of_orders": [{"order": "parallel spins", "energy_meV_per_magnetic_atom": 0}, {"order": "spins opposed in none of the Co–Ni pairs at 2.72 Å, none of the Ni–Ni pairs at 2.76 Å and half of the Co–Ni pairs at 5.92 Å", "energy_meV_per_magnetic_atom": 14.5}, {"order": "spins opposed in none of the Co–Ni pairs at 2.72 Å, none of the Ni–Ni pairs at 2.76 Å and all of the Co–Ni pairs at 5.92 Å", "energy_meV_per_magnetic_atom": 26}, {"order": "spins opposed in all of the Co–Ni pairs at 2.72 Å, none of the Ni–Ni pairs at 2.76 Å and none of the Co–Ni pairs at 5.92 Å", "energy_meV_per_magnetic_atom": 94}, {"order": "Co opposed to Ni (spins opposed in all of the Co–Ni pairs at 2.72 Å, none of the Ni–Ni pairs at 2.76 Å and all of the Co–Ni pairs at 5.92 Å)", "energy_meV_per_magnetic_atom": 120}]}, "structure": {"cell": {"a": 3.864, "b": 11.199, "c": 11.593}, "sites": [["Co", "4a", 0, 0, 0], ["Ni", "8i", 0, 0, 0.3351], ["Pt", "8h", 0, 0.3426, 0], ["Pt", "16m", 0, 0.1568, 0.1669]], "relaxed_in": "r²SCAN", "starting_structure": "a guess, made by putting other elements into another crystal's structure, and relaxing or resizing it with learned potentials"}, "ground_state": {"method": "r²SCAN", "program": "dft", "energy_above_hull_meV_per_atom": 0}, "notes_on_the_results": {"notes": ["By their coarse meshes of k-points, the list's energies can be several meV off.", "The polarisation is averaged over about 0.1 eV, and is negative since it favours the minority spin.", "This is the lowest state found from 13 collinear starts. The list's distances and energies, per Co or Ni atom, are from rougher runs with fewer k-points, on the structure relaxed from parallel spins. With the two compared states relaxed and with the full k-points, the best other state of short period (spins opposed in none of the Co–Ni pairs at 2.72 Å, none of Ni–Ni at 2.76 Å and all of Co–Ni at 5.92 Å) lies 27 meV per Co or Ni atom higher. An order that turns over less often, as with two layers up and two down, or unevenly, as with one spin in four, lies closer to parallel spins, at +12.4 meV per Co or Ni atom with the full k-points, but isn't counted as the best other state. The list leaves out further states, from +60 up."]}}